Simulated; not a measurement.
{"formula": "CaTi4Te8", "space_group": "R-3m", "property": "orbital make-up of the electronic states", "method": {"name": "r²SCAN+rVV10, with Löwdin's projections of the states", "program": "our DFT code", "known_error": "In our tests on 61 crystals, our DFT code and VASP agreed within 0.05 eV on a centre and 1 point on a share nine times in ten, but another choice of orbitals often changes a share by 10 to 60% of itself, and typically moves a centre by 0.1 eV, or by 0.3 for an early metal's d and 0.7 for a metal's p."}, "notes": ["Our DFT code projects the states on free atoms' orbitals, made orthogonal by Löwdin's method, and our own script averages over energy, so counts and shares are approximate.", "A shell's centre is the mean energy of the middle 80% of its filled states, over all its element's atoms, and its marks are the means around their 10% and 90% points. Its count includes its share of the bonds, so a formally empty shell has one too.", "Energies are from the Fermi level, and states are counted down to −17 eV. A shell may have gaps between its marks, so its centre is a mean and needn't be a level. Weight in a distant band can pull a mark far out, and the centre too.", "Densities of states are of both spins, and are converged to about 5%, except beside narrow peaks and in dips. Those at the Fermi level are averaged over about 0.1 eV, so beside a steep edge they take in its tail.", "The rest of the states lies in shells that aren't named, such as most elements' outer s, or in no orbital, as between the atoms. Most metals' empty p shells aren't projected on, so their neighbours' counts and shares take in part of that weight.", "The empty d shell of Ca is projected on for the shares, and not for the counts.", "The d shell of Ca is wide enough to take in part of the neighbours' states, so its weight at the Fermi level can be too high.", "These states are calculated without spin–orbit coupling, which would split Te 5p.", "The remaining notes are on the crystal's structure and ground state.", "r²SCAN+rVV10 can give a metal moments that are too large, or that the real one lacks, and can choose the wrong order."], "caution": "The crystal's structure or ground state is in some doubt; see the notes after the results.", "structure": {"cell": {"a": 7.739, "c": 22.229}, "sites": [["Ca", "3a", 0, 0, 0], ["Ti", "3b", 0, 0, 0.5], ["Ti", "9d", 0.5, 0, 0.5], ["Te", "6c", 0, 0, 0.2419], ["Te", "18h", 0.1632, 0.8368, 0.5752]], "relaxed_in": "r²SCAN+rVV10", "starting_structure": "a guess, made by putting other elements into another crystal's structure, and relaxing or resizing it with learned potentials"}, "values": {"filled_shells": {"Ti 3d": {"electrons_per_atom": 2.8, "centre_eV": -2.32, "lower_mark_eV": -5.6, "upper_mark_eV": -0.3}, "Te 5s": {"electrons_per_atom": 1.8, "centre_eV": -11.37, "lower_mark_eV": -12.1, "upper_mark_eV": -9.5}, "Te 5p": {"electrons_per_atom": 4.6, "centre_eV": -2.98, "lower_mark_eV": -4.6, "upper_mark_eV": -1.4}}, "states_at_the_fermi_level_per_eV_per_atom": 0.56, "mean_states_per_eV_per_atom_in_ranges_from_the_fermi_level": {"−1.5 to 0 eV": 0.36, "−0.3 to 0 eV": 0.4, "0 to 0.3 eV": 0.47, "0 to 1.5 eV": 0.96}, "shares_at_the_fermi_level_percent": {"Ti 3d": 80, "Te 5p": 15, "Ca 3d": 1, "Te 5s": 1, "the rest": 3}, "states_at_the_fermi_level_per_eV_per_atom_of_its_element": {"Ca 3d": 0.061, "Ti 3d": 1.46, "Te 5s": 0.007, "Te 5p": 0.14}}, "ground_state": {"method": "r²SCAN+rVV10", "program": "our DFT code", "energy_above_hull_meV_per_atom": 56, "magnetic_order": "antiferromagnetic", "kind_of_order_is_decided_in_this_method": false}, "notes_on_the_results": {"notes": ["Within 1.5 eV of the Fermi level the density of states, per eV and atom and averaged over about 0.1 eV, is highest (1.68) at +0.65 eV. It stays above half of that from +0.53 to +1.08 eV. Within 1.5 eV of the Fermi level it is lowest (0.18) at −0.65 eV.", "The remaining notes are on the crystal's structure and ground state.", "The magnetic order is undecided, since the lowest states are too close to rank with confidence."]}, "run_times": {"this_property": ["Our DFT code, r²SCAN+rVV10 single point with density of states, 2 runs (26 atoms, 6×6×6 k-mesh, 10×10×10 k-mesh for the density of states, spin-polarised): 4.8 to 5.2 min each on 16 vCPUs (AMD EPYC).", "Of these, the runs added for the analysis of the shells (methods run: r²SCAN+rVV10) used 83 vCPU-minutes.", "Of these, the runs added for the analysis of the Fermi level (methods run: r²SCAN+rVV10) used 77 vCPU-minutes.", "A calculation may also rest on runs that weren't added for it."]}}